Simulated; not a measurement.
{"series": "Paramagnetic pairs with La on a site of Zr in monoclinic ZrO₂, at the charge -2", "what_changes": "its partner (a small v is a vacancy)", "about": "These values are gathered from the members' own records, and the series may have further members that aren't given here. A pair of members is compared in the methods that have both. The methods disagree on it if two put it in opposite orders, each by more than any stated margin, and it's otherwise too close to tell if one is within that margin. Signs are counted likewise. A percentage is null where the mean size is within the margin. Agreement between methods doesn't show that they're right.", "quantities": [{"quantity": "the principal hyperfine coupling of ¹⁷O, for the shell and along the axis where it's largest in HSE06, in MHz", "methods_and_checks": ["These are calculated by DFT in VASP, in HSE06, a dielectric-dependent PBE0, r²SCAN and PBEsol, all at HSE06's static structure, with no spin–orbit coupling. Even in the hybrids, a small isotropic part can be off by tens of per cent or more for that reason, as each record's tests on radicals show. Each cell has one k-point. For the same spin density a coupling goes as 1/S. Against measured couplings, HSE06's median error in size was 7% for nuclei other than transition-metal guests' own, which passed our check, and 39% for those, which missed it: d³ and d⁵ ions were too small, and the d⁷ and d⁸ ions of Co, Ni and Cu too large."], "members": [{"member": "Ti_Zr, S = 1/2", "note": "a small coupling of Zr is rough; the PAW file's error in its metal's a is large", "HSE06": 8.41, "DD-PBE0": 8.29, "r²SCAN": 7.73, "PBEsol": 8.33}, {"member": "v_O, S = 1/2", "note": "on site 2 of O's 2 kinds (3 Zr at a mean 2.09 Å in the crystal); a small coupling of Zr is rough; the PAW file's error in its metal's a is large", "HSE06": -20.6, "DD-PBE0": -20.4, "r²SCAN": -23.9, "PBEsol": -18.0}], "agreement": {"margin": 1.0, "all methods": {"on_each_member's_sign": {"agree": 2, "disagree": 0}, "on_each_pair's_order": {"agree": 1, "disagree": 0}}, "DD-PBE0 against HSE06": {"on_each_member's_sign": {"agree": 2, "disagree": 0}, "on_each_pair's_order": {"agree": 1, "disagree": 0}, "mean_difference": 0.04, "mean_absolute_difference_as_percent_of_the_mean_size": 1.1, "mean_absolute_difference_in_changes_between_members_as_percent_of_their_mean_size": 1.1}, "r²SCAN against HSE06": {"on_each_member's_sign": {"agree": 2, "disagree": 0}, "on_each_pair's_order": {"agree": 1, "disagree": 0}, "mean_difference": -1.99, "mean_absolute_difference_as_percent_of_the_mean_size": 13.7, "mean_absolute_difference_in_changes_between_members_as_percent_of_their_mean_size": 9.0}, "PBEsol against HSE06": {"on_each_member's_sign": {"agree": 2, "disagree": 0}, "on_each_pair's_order": {"agree": 1, "disagree": 0}, "mean_difference": 1.26, "mean_absolute_difference_as_percent_of_the_mean_size": 9.2, "mean_absolute_difference_in_changes_between_members_as_percent_of_their_mean_size": 9.2}}}, {"quantity": "the principal hyperfine coupling of ⁹¹Zr, for the shell and along the axis where it's largest in HSE06, in MHz", "methods_and_checks": ["These are calculated by DFT in VASP, in HSE06, a dielectric-dependent PBE0, r²SCAN and PBEsol, all at HSE06's static structure, with no spin–orbit coupling. Even in the hybrids, a small isotropic part can be off by tens of per cent or more for that reason, as each record's tests on radicals show. Each cell has one k-point. For the same spin density a coupling goes as 1/S. Against measured couplings, HSE06's median error in size was 7% for nuclei other than transition-metal guests' own, which passed our check, and 39% for those, which missed it: d³ and d⁵ ions were too small, and the d⁷ and d⁸ ions of Co, Ni and Cu too large."], "members": [{"member": "Ti_Zr, S = 1/2", "note": "a small coupling of Zr is rough; the PAW file's error in its metal's a is large", "HSE06": -4.8, "DD-PBE0": -4.87, "r²SCAN": -4.11, "PBEsol": -5.01}, {"member": "v_O, S = 1/2", "note": "on site 2 of O's 2 kinds (3 Zr at a mean 2.09 Å in the crystal); a small coupling of Zr is rough; the PAW file's error in its metal's a is large", "HSE06": -39.8, "DD-PBE0": -39.1, "r²SCAN": -61.8, "PBEsol": -48.3}], "agreement": {"margin": 1.0, "all methods": {"on_each_member's_sign": {"agree": 2, "disagree": 0}, "on_each_pair's_order": {"agree": 1, "disagree": 0}}, "DD-PBE0 against HSE06": {"on_each_member's_sign": {"agree": 2, "disagree": 0}, "on_each_pair's_order": {"agree": 1, "disagree": 0}, "mean_difference": 0.315, "mean_absolute_difference_as_percent_of_the_mean_size": 1.7, "mean_absolute_difference_in_changes_between_members_as_percent_of_their_mean_size": 2.2}, "r²SCAN against HSE06": {"on_each_member's_sign": {"agree": 2, "disagree": 0}, "on_each_pair's_order": {"agree": 1, "disagree": 0}, "mean_difference": -10.7, "mean_absolute_difference_as_percent_of_the_mean_size": 50.9, "mean_absolute_difference_in_changes_between_members_as_percent_of_their_mean_size": 64.8}, "PBEsol against HSE06": {"on_each_member's_sign": {"agree": 2, "disagree": 0}, "on_each_pair's_order": {"agree": 1, "disagree": 0}, "mean_difference": -4.36, "mean_absolute_difference_as_percent_of_the_mean_size": 19.5, "mean_absolute_difference_in_changes_between_members_as_percent_of_their_mean_size": 23.7}}}]}